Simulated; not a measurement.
{"property": "how strain changes a point defect's energies", "host": "zinc-blende InP", "formula": "InP", "defect": "a vacancy of In paired with a vacancy of P", "symbol": "v_In–v_P", "method": "Plane-wave PAW DFT, in a supercell of 256 sites with one k-point away from Γ, Gaussian smearing of 0.01 eV and no symmetry, at 0 K and without vibrations, dispersion or spin–orbit coupling. Each charge starts from its own lowest site, structure and spin, which a search of many sites, rebonded shapes and random moves had found in r²SCAN and HSE06, without strain and with an older build. Other low shapes or spins were tried again here, and any that came lower was taken. HSE06 relaxed the atoms to 0.005 eV/Å without strain, and to 0.01 at each strain of the series. DD-r²SCAN and r²SCAN each moved the atoms again, without strain. Each method has its own lattice and elastic constants, and its cutoff's middle is 390 eV in HSE06, 450 eV in DD-r²SCAN and 450 eV in r²SCAN. DD-r²SCAN is a dielectric-dependent global hybrid on r²SCAN, whose 10.3% of exact exchange is the inverse of r²SCAN's optical permittivity. Each relaxed cell was searched for lower electronic states, with an open shell's net spin held. A strained one starts from the unstrained structure and magnetic order, so another form may come lower under strain. Dipoles come from the stress less the perfect supercell's, averaged over the defect's own symmetry. Charged formation energies have Kumagai and Oba's correction, with r²SCAN's static permittivity and its slope in the strain. Their dipoles take the band edge's own slope, in place of the program's estimated offset.", "known_error": "Against measurements, and as a share of their mean size, HSE06 missed the volumes of 12 dopants in Si, Ge, GaAs and diamond by 20% on average, the pressure shifts of 16 levels in Si, Ge, GaAs and InP by 19%, and the traceless dipoles of 6 defects in Si and diamond by 26%, with every clear sign right. Most of those levels' shifts are largely the band's own. No other host was checked, and so no oxide or nitride.", "definitions": "Strain and stress are positive in tension. The conventional cell's a lies along x and its b in the plane of x and y, and tensors are listed as xx, yy, zz, yz, xz and xy. The elastic dipole is minus the formation energy's slope in the strain, with the atoms' chemical potentials fixed. The relaxation volume is that energy's slope in the pressure, where 1 Å³ is 6.24 meV/GPa. It's the crystal's change of volume at a fixed number of sites. An atom's listed neighbours are only its nearest, and may leave out bonds that are over about a tenth longer. So these volumes and the series leave out the new site that a vacancy's atom may take elsewhere, which its formation volume and enthalpy would include. A charged defect's values depend on where its electrons go, and have the Fermi level tied to the valence band's top unless they name the conduction band. Where a strain splits either edge, dipoles and slopes take its mean, while the series takes the highest valence state and the lowest conduction one. Under biaxial strain the crystal is a film on the named plane with a free face, and under uniaxial stress a bar along the named direction with free sides, both by linear elasticity. Slopes are for the printed orientation under each equivalent plane or direction. The series takes at each sign the one that lowers the energy most, as if the defect could turn. Each charge is oriented and turned by itself, so the difference of two charges' printed slopes needn't be a level's.", "notes": [], "host_crystal": {"space_group": "F-43m", "a_b_c_Å": {"HSE06": [5.902, 5.902, 5.902], "DD-r²SCAN": [5.892, 5.892, 5.892], "r²SCAN": [5.907, 5.907, 5.907]}, "volume_per_atom_Å3": {"HSE06": 25.7, "DD-r²SCAN": 25.57, "r²SCAN": 25.76}, "bulk_modulus_GPa": {"HSE06": 69, "DD-r²SCAN": 71, "r²SCAN": 68}, "elastic_constants_in_HSE06_GPa": {"C11": 100, "C12": 54, "C44": 47}, "band_gap_eV": {"HSE06": 1.36, "DD-r²SCAN": 1.53, "r²SCAN": 1.03}, "gap_under_pressure_meV_per_GPa": {"HSE06": 88.5, "DD-r²SCAN": 87.7, "r²SCAN": 85.5}, "dipole_to_add_per_unit_charge_for_the_conduction_band_in_HSE06_eV": [6.1, 6.1, 6.1, 0.0, 0.0, 0.0]}, "states": [{"charge": 1, "net_spin_μB": 1, "structure_in_HSE06": {"point_group_within_0.04_Å": "m", "in_words": "A site of In, which in the perfect crystal has 4 neighbours at a mean 2.56 Å, is empty, with 2 P at 2.24 Å and 1 P at 2.68 Å from its middle. A site of P, which in the perfect crystal has 4 neighbours at a mean 2.56 Å, is empty, with 3 In at 3.12 Å from its middle. The host's other largest moves are In by 0.57 Å, In by 0.57 Å, In by 0.56 Å and P by 0.32 Å. The largest moments, in μB, are 0.66 on P.", "nearest_atoms_Å": ["P -2.05 -2.00 -0.56", "P 0.56 -2.00 2.05", "P -2.30 0.79 2.30", "In 2.52 -1.09 -2.52", "In -1.09 2.50 -2.55", "In 2.55 2.50 1.09"]}, "elastic_dipole_eV": {"HSE06": [3.2, 1.5, 3.2, -0.4, 1.4, 0.4], "DD-r²SCAN": [2.7, 0.8, 2.7, -0.5, 1.5, 0.5], "r²SCAN": [2.0, 0.0, 2.0, -0.7, 1.5, 0.7]}, "relaxation_volume_Å3": {"HSE06": 6.0, "DD-r²SCAN": 4.7, "r²SCAN": 3.2}, "relaxation_volume_with_the_Fermi_level_at_the_conduction_band_Å3": {"HSE06": 20.2, "DD-r²SCAN": 18.7, "r²SCAN": 16.9}, "slopes_of_the_formation_energy": {"meV_per_%_of_biaxial_strain": {"(0 0 1), (1 0 0)": {"HSE06": -12, "DD-r²SCAN": -5, "r²SCAN": 1}, "(0 1 0)": {"HSE06": -48, "DD-r²SCAN": -46, "r²SCAN": -40}}, "meV_per_%_of_strain_under_uniaxial_stress": {"[1 1 0], [1 0 -1], [0 1 -1]": {"HSE06": -9, "DD-r²SCAN": -8, "r²SCAN": -6}, "[1 -1 0], [0 1 1]": {"HSE06": -3, "DD-r²SCAN": 2, "r²SCAN": 8}, "[1 0 1]": {"HSE06": -38, "DD-r²SCAN": -38, "r²SCAN": -35}}}}, {"charge": 0, "net_spin_μB": 0, "structure_in_HSE06": {"point_group_within_0.04_Å": "3m", "in_words": "A site of In, which in the perfect crystal has 4 neighbours at a mean 2.56 Å, is empty, with 3 P at 2.25 Å from its middle. A site of P, which in the perfect crystal has 4 neighbours at a mean 2.56 Å, is empty, with 3 In at 3.12 Å from its middle. The host's other largest moves are In by 0.56 Å, In by 0.56 Å, In by 0.56 Å and P by 0.31 Å.", "nearest_atoms_Å": ["P -0.57 -2.03 -2.03", "P 2.03 0.57 -2.03", "P 2.03 -2.03 0.57", "In -2.51 2.51 -1.11", "In 1.11 2.51 2.51", "In -2.51 -1.11 2.51"]}, "elastic_dipole_eV": {"HSE06": [-0.6, -0.6, -0.6, -1.0, 1.0, 1.0], "DD-r²SCAN": [-0.8, -0.8, -0.8, -1.1, 1.1, 1.1], "r²SCAN": [-1.1, -1.1, -1.1, -1.0, 1.0, 1.0]}, "relaxation_volume_Å3": {"HSE06": -1.3, "DD-r²SCAN": -1.9, "r²SCAN": -2.5}, "slopes_of_the_formation_energy": {"meV_per_%_of_biaxial_strain": {"(0 0 1), (0 1 0), (1 0 0)": {"HSE06": 5, "DD-r²SCAN": 8, "r²SCAN": 10}}, "meV_per_%_of_strain_under_uniaxial_stress": {"[1 1 0], [0 1 -1], [1 0 1]": {"HSE06": -8, "DD-r²SCAN": -7, "r²SCAN": -5}, "[1 -1 0], [1 0 -1], [0 1 1]": {"HSE06": 13, "DD-r²SCAN": 15, "r²SCAN": 15}}}}, {"charge": -2, "net_spin_μB": 0, "structure_in_HSE06": {"point_group_within_0.04_Å": "m", "in_words": "A site of In, which in the perfect crystal has 4 neighbours at a mean 2.56 Å, is empty, with 3 P at 2.25 to 2.26 Å from its middle. A site of P, which in the perfect crystal has 4 neighbours at a mean 2.56 Å, is empty, with 2 In at 2.11 Å and 1 In at 2.88 Å from its middle. The host's other largest moves are In by 0.50 Å, In by 0.50 Å, In by 0.33 Å and P by 0.31 Å.", "nearest_atoms_Å": ["In 2.12 -0.40 -1.86", "In 2.12 1.86 0.40", "P -2.05 -2.02 -0.55", "P -2.05 0.55 2.02", "P 0.57 -2.04 2.04", "In -0.94 2.39 -2.39"]}, "elastic_dipole_eV": {"HSE06": [-10.4, -14.1, -14.1, -4.2, -0.1, 0.1], "DD-r²SCAN": [-11.2, -14.8, -14.8, -4.1, -0.1, 0.1], "r²SCAN": [-11.4, -14.6, -14.6, -3.8, -0.2, 0.2]}, "relaxation_volume_Å3": {"HSE06": -29.7, "DD-r²SCAN": -30.6, "r²SCAN": -31.8}, "relaxation_volume_with_the_Fermi_level_at_the_conduction_band_Å3": {"HSE06": -58.1, "DD-r²SCAN": -58.7, "r²SCAN": -59.2}, "slopes_of_the_formation_energy": {"meV_per_%_of_biaxial_strain": {"(0 0 1), (0 1 0)": {"HSE06": 94, "DD-r²SCAN": 98, "r²SCAN": 101}, "(1 0 0)": {"HSE06": 170, "DD-r²SCAN": 174, "r²SCAN": 168}}, "meV_per_%_of_strain_under_uniaxial_stress": {"[1 1 0], [1 0 -1]": {"HSE06": 45, "DD-r²SCAN": 48, "r²SCAN": 48}, "[1 -1 0], [1 0 1]": {"HSE06": 48, "DD-r²SCAN": 50, "r²SCAN": 53}, "[0 1 1]": {"HSE06": 127, "DD-r²SCAN": 127, "r²SCAN": 122}, "[0 1 -1]": {"HSE06": 42, "DD-r²SCAN": 45, "r²SCAN": 45}}}}], "levels": [{"transition": "(+1/0)", "above_the_valence_band_eV": {"HSE06": 0.29, "DD-r²SCAN": 0.33, "r²SCAN": 0.09}, "growth_of_its_distance_from_the_valence_band_meV_per_GPa": {"HSE06": -46, "DD-r²SCAN": -41, "r²SCAN": -36}, "growth_of_its_distance_from_the_conduction_band_meV_per_GPa": {"HSE06": 134, "DD-r²SCAN": 129, "r²SCAN": 121}}, {"transition": "(0/-2)", "above_the_valence_band_eV": {"HSE06": 0.94, "DD-r²SCAN": 0.88, "r²SCAN": 0.62}, "growth_of_its_distance_from_the_valence_band_meV_per_GPa": {"HSE06": -89, "DD-r²SCAN": -90, "r²SCAN": -91}, "growth_of_its_distance_from_the_conduction_band_meV_per_GPa": {"HSE06": 177, "DD-r²SCAN": 177, "r²SCAN": 177}}], "agreement_of_the_methods": "Each of the defect's volumes and slopes has 3 methods. Of the 21 that aren't close to zero, they differ on the sign of 1 (the biaxial slope for the charge +1 on (0 0 1)), and their range is a median 10% of the largest size. They agree on the order of the charges' volumes.", "series_in_HSE06": {"hydrostatic_pressure": {"volume_change_%": [-1.5, 0.0, 1.5], "pressure_GPa": [1.08, 0.0, -1.0], "band_gap_eV": [1.456, 1.364, 1.272], "charge_+1": {"change_in_formation_energy_meV": [25, 0, -52], "the_same_at_the_conduction_band_meV": [117, 0, -144], "mean_distance_from_an_empty_site_of_In_to_its_neighbours_Å": [2.321, 2.384, 2.443], "mean_distance_from_an_empty_site_of_P_to_its_neighbours_Å": [3.086, 3.122, 3.157]}, "charge_0": {"change_in_formation_energy_meV": [-22, 0, -4], "mean_distance_from_an_empty_site_of_In_to_its_neighbours_Å": [2.199, 2.247, 2.296], "mean_distance_from_an_empty_site_of_P_to_its_neighbours_Å": [3.079, 3.116, 3.15]}, "charge_-2": {"change_in_formation_energy_meV": [-217, 0, 174], "mean_distance_from_an_empty_site_of_In_to_its_neighbours_Å": [2.2, 2.249, 2.298], "mean_distance_from_an_empty_site_of_P_to_its_neighbours_Å": [2.312, 2.369, 2.418]}, "(+1/0)_above_the_valence_band_eV": [0.242, 0.289, 0.336], "(0/-2)_above_the_valence_band_eV": [0.846, 0.944, 1.033]}, "biaxial_strain_on_(0 0 1)_unless_another_is_named": {"strain_%": [-2.0, -1.0, 0.0, 1.0, 2.0], "stress_GPa": [-2.05, -0.99, 0.0, 0.94, 1.82], "volume_change_per_unit_strain": 0.93, "band_gap_eV": [1.398, 1.384, 1.364, 1.24, 1.119], "rise_of_the_valence_top_beyond_its_mean_slope_meV": [75, 36, 0, 66, 127], "what_spin–orbit_coupling_would_add_to_that_rise_meV": [-3, -2, 0, -21, -28], "charge_+1": {"plane": ["(0 0 1)", "(0 0 1)", null, "(0 1 0)", "(0 1 0)"], "change_in_formation_energy_meV": [4, 26, 0, 4, -23], "the_same_at_the_conduction_band_meV": [38, 46, 0, -121, -269], "mean_distance_from_an_empty_site_of_In_to_its_neighbours_Å": [2.275, 2.34, 2.384, 2.418, 2.45], "mean_distance_from_an_empty_site_of_P_to_its_neighbours_Å": [3.075, 3.099, 3.122, 3.143, 3.164]}, "charge_0": {"change_in_formation_energy_meV": [-80, -22, 0, -11, -52], "mean_distance_from_an_empty_site_of_In_to_its_neighbours_Å": [2.19, 2.218, 2.247, 2.278, 2.31], "mean_distance_from_an_empty_site_of_P_to_its_neighbours_Å": [3.072, 3.093, 3.116, 3.138, 3.159]}, "charge_-2": {"plane": ["(1 0 0)", "(1 0 0)", null, "(0 0 1)", "(0 0 1)"], "change_in_formation_energy_meV": [-564, -261, 0, -54, -130], "mean_distance_from_an_empty_site_of_In_to_its_neighbours_Å": [2.194, 2.221, 2.249, 2.281, 2.314], "mean_distance_from_an_empty_site_of_P_to_its_neighbours_Å": [2.35, 2.358, 2.369, 2.408, 2.444]}, "(+1/0)_above_the_valence_band_eV": [0.204, 0.24, 0.289, 0.274, 0.26], "(0/-2)_above_the_valence_band_eV": [0.702, 0.824, 0.944, 0.922, 0.905]}, "uniaxial_stress_along_[1 1 0]_unless_another_is_named": {"strain_%": [-1.0, 0.0, 1.0], "stress_GPa": [-0.97, 0.0, 0.94], "volume_change_per_unit_strain": 0.46, "band_gap_eV": [1.339, 1.364, 1.302], "rise_of_the_valence_top_beyond_its_mean_slope_meV": [51, 0, 32], "what_spin–orbit_coupling_would_add_to_that_rise_meV": [-18, 0, -8], "charge_+1": {"direction": ["[1 -1 0]", null, "[1 0 1]"], "change_in_formation_energy_meV": [41, 0, -14], "the_same_at_the_conduction_band_meV": [15, 0, -76], "mean_distance_from_an_empty_site_of_In_to_its_neighbours_Å": [2.353, 2.384, 2.404], "mean_distance_from_an_empty_site_of_P_to_its_neighbours_Å": [3.107, 3.122, 3.137]}, "charge_0": {"direction": ["[1 -1 0]", null, "[1 1 0]"], "change_in_formation_energy_meV": [-20, 0, -16], "mean_distance_from_an_empty_site_of_In_to_its_neighbours_Å": [2.236, 2.247, 2.267], "mean_distance_from_an_empty_site_of_P_to_its_neighbours_Å": [3.109, 3.116, 3.131]}, "charge_-2": {"direction": ["[0 1 1]", null, "[0 1 -1]"], "change_in_formation_energy_meV": [-239, 0, -30], "mean_distance_from_an_empty_site_of_In_to_its_neighbours_Å": [2.232, 2.249, 2.26], "mean_distance_from_an_empty_site_of_P_to_its_neighbours_Å": [2.373, 2.369, 2.38]}, "(+1/0)_above_the_valence_band_eV": [0.229, 0.289, 0.286], "(0/-2)_above_the_valence_band_eV": [0.834, 0.944, 0.937]}}, "run_times": ["r²SCAN relaxation and search for lower states of the perfect supercell, in the DFT code (256 atoms): 167 s on 32 vCPUs (AMD EPYC).", "r²SCAN relaxation, in the DFT code, 3 runs (254 atoms): 133 to 359 s each on 32 vCPUs (AMD EPYC).", "HSE06 relaxation and search for lower states of the perfect supercell, in the DFT code (256 atoms): 72 s on one H200.", "HSE06 relaxation and search for lower states, in the DFT code (254 atoms): 72 s on one H200.", "HSE06 relaxations and searches for lower states under strain of the perfect supercell, in the DFT code, 8 runs (256 atoms): 112 to 225 s each on one H200.", "HSE06 relaxations and searches for lower states under strain of the perfect supercell, in the DFT code (256 atoms): 220 s on one H100.", "HSE06 relaxations and searches for lower states under strain, in the DFT code, 2 runs (254 atoms): 536 to 566 s each on one H100.", "r²SCAN relaxation, in the DFT code, 5 runs (254 atoms): 116 to 168 s each on 16 vCPUs (AMD EPYC).", "HSE06 relaxation and search for lower states, in the DFT code, 2 runs (254 atoms): 72 to 76 s each on one H100.", "HSE06 relaxations and searches for lower states under strain, in the DFT code (254 atoms): 472 s on one H200.", "DD-r²SCAN relaxation and search for lower states of the perfect supercell, in the DFT code (256 atoms): 83 s on one H200.", "DD-r²SCAN relaxation and search for lower states, in the DFT code, 3 runs (254 atoms): 92 to 104 s each on one H100.", "r²SCAN relaxation and search for lower states, in the DFT code, 3 runs (254 atoms): 215 to 494 s each on 32 vCPUs (AMD EPYC)."]}